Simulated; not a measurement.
{"formula": "Na4EuGe2S6", "space_group": "C2", "property": "relaxed structure and formation energy", "method": {"name": "r²SCAN", "program": "dft", "known_error": "On compounds other than oxides and halides in our tests, it missed measured formation enthalpies by 0.06 eV per atom and volumes by 1.6% on average. Its competing phases and elements may have used any of our builds. Put on one zero, their energies agreed within 0.13 meV per atom in nine of ten, but about one magnetic run in fifty ended in another state."}, "notes": ["A learned potential took the relaxation's first steps, and DFT finished it. No distortion of lower symmetry was looked for, except any that an order of spins or orbitals brings, so the crystal may be unstable against one.", "The hull is built from a list of measured and predicted phases of these elements, in the same method. Most of those were relaxed by a learned potential and then loosely by DFT, which in a few left the potential's cell as it was.", "A label such as Na1 counts that element's sites, in the structure's order.", "Our list of phases has no other structure of this formula, so none was compared.", "r²SCAN can make the volume of a compound of divalent Eu 5% too small.", "r²SCAN can choose the wrong magnetic order, or give one to a crystal that really has none."], "caution": "Some of these results are doubtful; see the notes after them.", "structure": {"cell": {"a": 6.834, "b": 11.794, "c": 7.686, "beta": 107.12}, "sites": [["Na", "2a", 0, 0, 0], ["Na", "2a", 0, 0.3201, 0], ["Na", "2a", 0, 0.646, 0], ["Na", "2b", 0, 0.1557, 0.5], ["Eu", "2b", 0, 0.4876, 0.5], ["Ge", "4c", 0.0525, 0.8223, 0.6632], ["S", "4c", 0.2283, 0.8237, 0.2468], ["S", "4c", 0.2367, 0.6648, 0.7509], ["S", "4c", 0.2417, 0.9778, 0.7513]], "relaxed_in": "r²SCAN", "before_relaxation": {"source": "a guess, made by putting other elements into another crystal's structure, and relaxing or resizing it with learned potentials", "space_group": "C2", "cell": {"a": 6.815, "b": 11.772, "c": 7.685, "beta": 107.19}, "sites": [["Na", "2a", 0, 0, 0], ["Na", "2a", 0, 0.3236, 0], ["Na", "2a", 0, 0.6477, 0], ["Na", "2b", 0, 0.1572, 0.5], ["Eu", "2b", 0, 0.4889, 0.5], ["Ge", "4c", 0.0528, 0.8233, 0.6631], ["S", "4c", 0.2287, 0.824, 0.2475], ["S", "4c", 0.2384, 0.6661, 0.7504], ["S", "4c", 0.2408, 0.9796, 0.751]]}}, "values": {"formation_energy_eV_per_atom": -1.274, "energy_above_hull_meV_per_atom": 0, "cohesive_energy_eV_per_atom": 3.73, "band_gap_eV": 0.78, "gap_is_direct": false, "least_direct_gap_eV": 0.8, "density_g_per_cm3": 3.26, "volume_Å3_per_atom": 22.77, "magnetic_order": "ferromagnetic", "kind_of_order_is_decided_in_this_method": false, "net_moment_μB_per_formula_unit": 7.0, "dimensions_of_bonding": 3, "is_polar": true, "nearest_neighbours_Å": {"Ge–S": 2.22, "Na–S": 2.86, "Eu–S": 2.97}, "neighbours": {"Na1, Na2 and Na3": "6 S at 2.86 to 3.02 Å [NaS₆ octahedron, angles 79 to 101°]", "Na4": "6 S (4 at 3.00 and 2 at 3.01 Å) [NaS₆ octahedron, angles 86 to 98°]", "Eu": "6 S (2 at 2.97 and 4 at 2.98 Å) [EuS₆ octahedron, angles 85 to 99°]", "Ge": "3 S (1 at 2.22 and 2 at 2.23 Å) and 1 Ge at 2.40 Å [GeS₃, with angles of 112°]", "S1, S2 and S3": "1 Ge at 2.22 to 2.23 Å, 4 Na at 2.86 to 3.02 Å and 1 Eu at 2.97 to 2.98 Å"}, "shortest_distances_of_other_pairs_Å": {"Na–Ge": 3.38, "Na–Na": 3.78, "Na–Eu": 3.91}, "lowest_mixture_of_other_formulas": [{"formula": "Na4Ge2S5", "space_group": "P-1", "share_of_atoms": 0.776, "formation_energy_eV_per_atom": -1.043, "structure_is_by_analogy": true}, {"formula": "NaEu4S5", "space_group": "I4/m", "share_of_atoms": 0.192, "formation_energy_eV_per_atom": -2.286, "structure_is_by_analogy": true}, {"formula": "NaGeS2", "space_group": "P-1", "share_of_atoms": 0.026, "formation_energy_eV_per_atom": -0.836, "structure_is_by_analogy": true}, {"formula": "Ge", "share_of_atoms": 0.006}], "energy_above_that_mixture_meV_per_atom": -4}, "measured": ["Measured on Na8Eu2(Ge2S6)2 (monoclinic): band gap 2.15 eV.", "Measured on Na8Eu2(Ge2S6)2 (monoclinic): density 3.23 g/cm³ (calculated from X-ray cell)."], "notes_on_the_results": {"notes": ["The lowest orders that were compared lie within 1 meV per magnetic atom of each other, so in this method the crystal would order only below about 10 K, if at all, unless other pairs of spins couple more strongly.", "Through their 6 S, Na1 to Na3 each share edges with 8 Na, 2 Eu and 2 Ge, and corners with 2 Na (Na–S–Na 173 to 175°), 2 Eu and 2 Ge. Through its 6 S, Na4 shares edges with 6 Na and 3 Eu, and corners with 6 Na (Na–S–Na 173 to 175°) and 6 Ge. Through its 6 S, Eu shares edges with 9 Na, and corners with 6 Na and 6 Ge. Through its 3 S, Ge shares edges with 3 Na, and corners with 6 Na and 3 Eu.", "The formation energy is relative to bcc Na, distorted bcc Eu (antiferromagnetic in r²SCAN), diamond Ge and orthorhombic S₈.", "The relaxed crystal is itself among the listed phases, one built by analogy with a form of Na₄EuGe₂Se₆.", "The magnetic order is undecided, since the lowest states are too close to rank with confidence.", "The band gap runs from the top of the valence bands at Γ in the majority spin to the bottom of the conduction bands at a point near k = (0.64, 0, −0.07) in the other. The least direct gap within one spin lies at a point near k = (0.67, 0.01, −0.48). r²SCAN puts europium's filled 4f states too high, so the real gap may be much wider than r²SCAN's. Here k is in the reciprocal axes of the conventional cell."]}, "run_times": {"relaxation_and_ground_state": ["The learned potential PET-OMat, first guess at the structure, which DFT may not use (13 atoms): 14 s on 4 vCPUs (Intel Xeon).", "r²SCAN single point, 5 runs (13 atoms, spin-polarised): from 35 s (45 k-points, light settings) to 45 s (32 k-points) on 4 vCPUs (Intel Xeon), summing to 3.3 min.", "r²SCAN single point, 8 runs (spin-polarised): from 10 s (26 atoms, 24 k-points, light settings) to 63 s (26 atoms, 96 k-points) on 16 vCPUs, summing to 3.4 min.", "r²SCAN relaxation (13 atoms, 63 k-points, spin-polarised, 6 steps): 17 s on 16 vCPUs (AMD EPYC).", "r²SCAN single point with band energies, 3 runs (13 atoms, 192 k-points, spin-polarised): from 21 s (bands at 63 k-points) to 30 s (bands at 152 k-points) on 16 vCPUs (AMD EPYC), summing to 75 s.", "Together these used 94 vCPU-minutes."]}}